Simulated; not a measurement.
{"formula": "Sc4SeS3", "space_group": "P6_3/mmc", "property": "plasma frequency and Fermi velocity", "method": {"name": "r²SCAN", "program": "The DFT code and BoltzTraP2 26.3.1", "known_error": "In our tests on 28 metals, its plasma frequencies missed the measured ones by 13% in the median and were mostly too high, most of all in the magnets Fe and FeSn, at 1.7 and 2.6 times the measured."}, "notes": ["BoltzTraP2 interpolated the bands from 1125 irreducible k-points. The sums over the Fermi surface are at 300 K, without spin–orbit coupling. The plasma frequency is Drude's, unscreened. All electrons are taken to have one mean free path λ, which isn't calculated. Correlations that make electrons heavier are left out."], "caution": "The crystal's structure or ground state is in some doubt; see the notes after the results.", "values": {"plasma_frequency_eV": 2.94, "rms_fermi_velocity_1e5_m_per_s": 3.87, "resistivity_times_mean_free_path_1e-16_ohm_m2": 23.9, "lowest_plasma_frequency_eV": 2.18, "highest_plasma_frequency_eV": 3.26, "resistivity_times_mean_free_path_along_best_axis_1e-16_ohm_m2": 20.6, "resistivity_times_mean_free_path_along_worst_axis_1e-16_ohm_m2": 35.2}, "structure": {"cell": {"a": 3.701, "c": 24.694}, "sites": [["Sc", "4e", 0, 0, 0.1785], ["Sc", "4f", "1/3", "2/3", 0.0642], ["Se", "2c", "1/3", "2/3", 0.25], ["S", "2a", 0, 0, 0], ["S", "4f", "1/3", "2/3", 0.6216]], "relaxed_in": "r²SCAN", "starting_structure": "a guess, made by putting other elements into another crystal's structure, and relaxing or resizing it with learned potentials"}, "ground_state": {"method": "r²SCAN", "program": "dft", "energy_above_hull_meV_per_atom": 12, "magnetic_order": "none"}, "notes_on_the_results": {"notes": ["The plasma frequency is 3.26 eV in the ab plane and 2.18 along c, with a root mean square of 2.94. On their own k-mesh, these sums have 0.41 states per eV and atom at the Fermi level.", "The resistivity times λ is 20.6 × 10⁻¹⁶ Ω m² in the ab plane and 35.2 along c, with a harmonic mean of 23.9.", "The remaining notes are on the crystal's structure and ground state.", "Learned potentials relaxed some other structures of this formula and put them higher, and DFT didn't calculate them, so one may still be lower."]}, "run_times": {"this_property": ["r²SCAN single point with band energies, 9 runs (16 atoms, 242 k-points): from 10 s (bands at 72 k-points) to 71 s (bands at 1,125 k-points) on 16 vCPUs (AMD EPYC), summing to 4.7 min.", "BoltzTraP2, band interpolation and Boltzmann transport, 5 runs (16 atoms, 14 bands): from 4 s (42 irreducible k-points) to 15 s (1,125 irreducible k-points) on 4 vCPUs (AMD EPYC), summing to 36 s.", "Together these used 78 vCPU-minutes."]}}